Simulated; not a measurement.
{"series": "On chlorides, heavier halides and chlorinated surfaces, a metal atom takes 1 TMEDA", "what_changes": "the surface", "about": "These values are gathered from the members' own records, and the series may have further members that aren't given here. A pair of members is compared in the methods that have both. The methods disagree on it if two put it in opposite orders, each by more than any stated margin, and it's otherwise too close to tell if one is within that margin. Signs are counted likewise. A percentage is null where the mean size is within the margin. Agreement between methods doesn't show that they're right.", "quantities": [{"quantity": "the energy to take up the last ligand, in eV"}, {"quantity": "the energy for the atom to leave with its ligands, in eV"}, {"quantity": "the energy of the whole removal from this site, in eV"}, {"quantity": "the energy of the whole removal from the bulk crystal, in eV", "methods_and_checks": ["A model of a step in thermal atomic layer etching. Materials and reagents are varied systematically, so this pair needn't be a known or workable etch. Each value is the energy of its equation's right side less the left, so a large positive one is a very unfavourable step. What isn't in square brackets is a gas. Each gas is the one written molecule, though some would condense or form dimers, as those of Al and Ga do strongly. Plane-wave PAW DFT, with no zero-point terms. Learned potentials proposed the structures, r²SCAN+rVV10 converged them, and any other method is a single point on those. RPBE has no dispersion term, so can put a state that dispersion binds, as it does a large adsorbed molecule, far too high. This sort of step hasn't been checked against measurements on surfaces. With two or more ligands on the atom, one search alone can miss a far lower form. "], "members": [{"member": "AgCl(100)", "note": "[Ag's share of the crystal] + TMEDA → AgCl(TMEDA). It doesn't depend on the face. Its own record lists a doubt.", "r²SCAN+rVV10": 0.74, "HSE06-D3(BJ)": 0.87, "rev-vdW-DF2": 0.47, "RPBE": 0.0, "ωB97M-V": 0.8}, {"member": "CoCl₂(10-14)", "note": "[Co's share of the crystal] + TMEDA → CoCl₂(TMEDA). It doesn't depend on the face.", "r²SCAN+rVV10": -0.08, "HSE06-D3(BJ)": 0.06, "rev-vdW-DF2": -0.2, "RPBE": -0.65, "ωB97M-V": 0.03}, {"member": "CoCl₂(10-14) with one added CoCl₂ unit", "note": "[Co's share of the crystal] + TMEDA → CoCl₂(TMEDA). It doesn't depend on the face.", "r²SCAN+rVV10": -0.08, "HSE06-D3(BJ)": 0.06, "rev-vdW-DF2": -0.2, "RPBE": -0.65, "ωB97M-V": 0.03}, {"member": "CuBr(110)", "note": "[Cu's share of the crystal] + TMEDA → CuBr(TMEDA). It doesn't depend on the face. Its own record lists a doubt.", "r²SCAN+rVV10": 0.27, "rev-vdW-DF2": 0.15, "ωB97M-V": 0.29}, {"member": "CuCl(110)", "note": "[Cu's share of the crystal] + TMEDA → CuCl(TMEDA). It doesn't depend on the face. Its own record lists a doubt.", "r²SCAN+rVV10": 0.28, "HSE06-D3(BJ)": 0.51, "rev-vdW-DF2": 0.13, "RPBE": -0.19, "ωB97M-V": 0.27}, {"member": "CuCl₂(001)", "note": "[Cu's share of the crystal] + TMEDA → CuCl₂(TMEDA). It doesn't depend on the face.", "r²SCAN+rVV10": -0.01, "HSE06-D3(BJ)": 0.17, "rev-vdW-DF2": -0.09, "RPBE": -0.42}, {"member": "CuI(110)", "note": "[Cu's share of the crystal] + TMEDA → CuI(TMEDA). It doesn't depend on the face. Its own record lists a doubt.", "r²SCAN+rVV10": 0.38, "HSE06-D3(BJ)": 0.79, "rev-vdW-DF2": 0.3, "RPBE": -0.01, "ωB97M-V": 0.41}, {"member": "FeCl₂(10-14)", "note": "[Fe's share of the crystal] + TMEDA → FeCl₂(TMEDA). It doesn't depend on the face. Its own record lists a doubt.", "r²SCAN+rVV10": -0.13, "HSE06-D3(BJ)": 0.08, "rev-vdW-DF2": -0.16, "RPBE": -0.64}, {"member": "LaCl₃(10-10)", "note": "[La's share of the crystal] + TMEDA → LaCl₃(TMEDA). It doesn't depend on the face.", "r²SCAN+rVV10": 1.27, "HSE06-D3(BJ)": 1.43, "rev-vdW-DF2": 1.11, "RPBE": 0.16, "ωB97M-V": 1.47}, {"member": "MgCl₂(10-14)", "note": "[Mg's share of the crystal] + TMEDA → MgCl₂(TMEDA). It doesn't depend on the face.", "r²SCAN+rVV10": 0.3, "HSE06-D3(BJ)": 0.41, "rev-vdW-DF2": 0.24, "ωB97M-V": 0.3}, {"member": "MnCl₂(10-14)", "note": "[Mn's share of the crystal] + TMEDA → MnCl₂(TMEDA). It doesn't depend on the face.", "r²SCAN+rVV10": 0.21, "HSE06-D3(BJ)": 0.39, "rev-vdW-DF2": 0.04, "RPBE": -0.37, "ωB97M-V": 0.3}, {"member": "NiCl₂(10-14)", "note": "[Ni's share of the crystal] + TMEDA → NiCl₂(TMEDA). It doesn't depend on the face.", "r²SCAN+rVV10": 0.12, "HSE06-D3(BJ)": 0.19, "rev-vdW-DF2": 0.06, "RPBE": -0.39, "ωB97M-V": 0.12}, {"member": "NiCl₂(10-14) with one added NiCl₂ unit", "note": "[Ni's share of the crystal] + TMEDA → NiCl₂(TMEDA). It doesn't depend on the face.", "r²SCAN+rVV10": 0.12, "HSE06-D3(BJ)": 0.19, "rev-vdW-DF2": 0.06, "RPBE": -0.39, "ωB97M-V": 0.12}, {"member": "α-PdCl₂(110)", "note": "[Pd's share of the crystal] + TMEDA → PdCl₂(TMEDA). It doesn't depend on the face.", "r²SCAN+rVV10": -0.47, "HSE06-D3(BJ)": -0.23, "rev-vdW-DF2": -0.5, "RPBE": -0.8}, {"member": "δ-ZnCl₂(100)", "note": "[Zn's share of the crystal] + TMEDA → ZnCl₂(TMEDA). It doesn't depend on the face.", "r²SCAN+rVV10": -0.37, "HSE06-D3(BJ)": -0.23, "rev-vdW-DF2": -0.38, "RPBE": -0.58, "ωB97M-V": -0.37}]}]}